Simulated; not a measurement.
{"series": "Local modes of Li_Ga–Si_Ga in wurtzite GaN, by charge", "what_changes": "the charge", "about": "These values are gathered from the members' own records, and the series may have further members that aren't given here. A pair of members is compared in the methods that have both. The methods disagree on it if two put it in opposite orders, each by more than any stated margin, and it's otherwise too close to tell if one is within that margin. Signs are counted likewise. A percentage is null where the mean size is within the margin. Agreement between methods doesn't show that they're right.", "quantities": [{"quantity": "the harmonic wavenumber of the highest local vibrational mode of the defect's light atoms and their neighbours, in cm⁻¹", "methods_and_checks": ["Plane-wave PAW DFT in VASP, by finite displacements, in cells of 64 to 224 sites. Each method relaxes the defect itself, on one fixed lattice. A mode counts as local only outside the host's phonon bands, so a defect with none may still vibrate faster than one whose mode lies in a gap between them. Another method's value is for the mode that is highest in r²SCAN, though it may not be that method's own highest. It's r²SCAN's value times their ratio, which may be from a smaller cell or fewer k-points. A small v is a vacancy. For modes of heavier atoms, r²SCAN passed a check against 45 measured lines in semiconductors, with none in an oxide. It found no mode for one. Its harmonic values of the rest were 2.0% off on average and 9% at worst, and its changes between defects in one host were 8% off, with the right sign in 269 of the 270 that were over 3%. HSE06 was about 2% off, and PBEsol and RPBE 3 to 4% too low."], "members": [{"member": "-1", "note": "In r²SCAN it lies 18% above the host's phonon bands. The light atom with the largest share is Si (23%), which is nearest to N at 1.72 Å and N at 1.79 Å. The defect's other atoms may have a mode that lies higher, and above the bands.", "r²SCAN": 874.0, "HSE06": 876.0, "PBEsol": 853.0, "RPBE": 863.0}, {"member": "0", "note": "In r²SCAN it lies 15% above the host's phonon bands. The light atom with the largest share is Si (23%), which is nearest to N at 1.73 Å and N at 1.79 Å.", "r²SCAN": 855.0}]}]}